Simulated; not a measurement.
{"fragment": "AlI3", "formula": "AlI3", "covered_by": "I*, about 6.4 a nm²", "face": "NiAl(110)", "about": "Part of a network of reactions for the thermal atomic layer deposition of NiAl on itself. The slab was cut from the crystal at rev-vdW-DF2's lattice (a = 2.881 Å), and is 6.2 Å thick, with its lowest 50% of atoms held and Al and Ni outermost. In rev-vdW-DF2 it had the lowest surface energy of 8 endings of 5 low-index faces that aren't polar, each in its smallest cell, at chemical potentials midway between those of the film's equilibria with its two neighbouring solids. In rev-vdW-DF2's tests of this slab with Cl, CO and an adatom, a finer k-mesh than the energies' moved an energy of adsorption by up to 0.02 eV (1.2%), a wider cell (where the site was the same) by 0.01 eV (1.1%), and more held layers by 0.04 eV (2.9%), where the percentages are of those energies' mean size.", "method": "Plane-wave PAW DFT. rev-vdW-DF2 made the structures and vibrations, from starts that learned potentials proposed, and r²SCAN+rVV10, optB88-vdW and RPBE are single points on those structures. optB88-vdW is close kin to rev-vdW-DF2, so their agreement shows little. RPBE has no dispersion, so it binds large fragments too weakly, to the slab and to each other. A star marks what is adsorbed. Energies are electronic, with no zero-point energy unless they say so. PET-MAD ran with D3 dispersion.", "no_result": "In DFT no start left it on the surface with the layer and the slab whole, and with no bond to a spectator that would count here as another species. That doesn't show that it can't bind.", "run_times": ["a search for a fragment's layers with the learned potential PET-MAD (74 atoms): 964 s on 16 vCPUs (AMD EPYC).", "anneals by molecular dynamics, and relaxations with a learned potential, and not DFT (70 atoms): 63 s on one shared H100.", "relaxations with a learned potential, and not DFT, 2 runs (70 to 74 atoms): 2 to 3 s each on one shared H100.", "rev-vdW-DF2 relaxation of a slab, 7 runs (70 to 74 atoms): 42 to 121 s each on 16 vCPUs (AMD EPYC).", "rev-vdW-DF2 single point on a slab, with a search for lower electronic states, 3 runs (70 atoms): 17 to 339 s each on 16 vCPUs (AMD EPYC).", "a search for a fragment's poses with the learned potential PET-MAD (68 atoms): 404 s on 16 vCPUs (AMD EPYC).", "a search for a fragment's poses among spectators with the learned potential PET-MAD (74 atoms): 224 s on 16 vCPUs (AMD EPYC).", "r²SCAN+rVV10 single point on a slab, with a search for lower electronic states (70 atoms): 146 s on 16 vCPUs (Intel Xeon).", "optB88-vdW single point on a slab, with a search for lower electronic states (70 atoms): 151 s on 16 vCPUs (Intel Xeon).", "RPBE single point on a slab, with a search for lower electronic states (70 atoms): 21 s on 16 vCPUs (AMD EPYC)."]}